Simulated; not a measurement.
{"formula": "Ti2TaGaC2", "space_group": "P6_3/mmc", "property": "plasma frequency and Fermi velocity", "method": {"name": "r²SCAN", "program": "The DFT code and BoltzTraP2 26.3.1", "known_error": "In our tests on 28 metals, its plasma frequencies missed the measured ones by 13% in the median and were mostly too high, most of all in the magnets Fe and FeSn, at 1.7 and 2.6 times the measured."}, "notes": ["BoltzTraP2 interpolated the bands from 1860 irreducible k-points. The sums over the Fermi surface are at 300 K, without spin–orbit coupling. The plasma frequency is Drude's, unscreened. All electrons are taken to have one mean free path λ, which isn't calculated. Correlations that make electrons heavier are left out."], "structure": {"cell": {"a": 3.116, "c": 18.222}, "sites": [["Ti", "4f", "1/3", "2/3", 0.132], ["Ta", "2a", 0, 0, 0], ["Ga", "2b", 0, 0, 0.25], ["C", "4f", "1/3", "2/3", 0.573]], "relaxed_in": "r²SCAN", "starting_structure": "a guess, made by putting other elements into another crystal's structure, and relaxing or resizing it with learned potentials"}, "values": {"plasma_frequency_eV": 3.21, "rms_fermi_velocity_1e5_m_per_s": 3.74, "resistivity_times_mean_free_path_1e-16_ohm_m2": 19.7, "lowest_plasma_frequency_eV": 3.19, "highest_plasma_frequency_eV": 3.22, "resistivity_times_mean_free_path_along_best_axis_1e-16_ohm_m2": 19.4, "resistivity_times_mean_free_path_along_worst_axis_1e-16_ohm_m2": 20.3}, "ground_state": {"method": "r²SCAN", "program": "dft", "energy_above_hull_meV_per_atom": 0, "magnetic_order": "none"}, "notes_on_the_results": {"notes": ["The plasma frequency is 3.22 eV in the ab plane and 3.19 along c, with a root mean square of 3.21. On their own k-mesh, these sums have 0.36 states per eV and atom at the Fermi level.", "The resistivity times λ is 19.4 × 10⁻¹⁶ Ω m² in the ab plane and 20.3 along c, with a harmonic mean of 19.7."]}, "run_times": {"this_property": ["r²SCAN single point with band energies (12 atoms, 507 k-points, bands at 54 k-points): 17 s on 4 vCPUs (AMD EPYC).", "r²SCAN single point with band energies, 8 runs (12 atoms, 507 k-points): from 9 s (bands at 144 k-points) to 33 s (bands at 1,860 k-points) on 16 vCPUs (AMD EPYC), summing to 2.4 min.", "BoltzTraP2, band interpolation and Boltzmann transport, 5 runs (12 atoms, 6 bands): from 4 s (54 irreducible k-points) to 29 s (1,860 irreducible k-points) on 4 vCPUs (Intel Xeon), summing to 50 s.", "Together these used 43 vCPU-minutes."]}}